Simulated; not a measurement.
{"formula": "La2Sc2Pt2O", "space_group": "I4/mmm", "property": "Bader charges", "method": {"name": "r²SCAN, with Bader's analysis of the density", "program": "our DFT code", "known_error": "In our tests on over 100 crystals, our DFT code's and VASP's mean charges of an element differed by 0.01 e in the median, and by about 0.3 e at most, in perchlorates, where our DFT code's match a calculation with all the electrons."}, "notes": ["A Bader charge is not an oxidation state: in a salt it's usually smaller, and in an alloy it also counts how the atoms share the space.", "Our own script averages the atoms' charges, and gives any maximum of the density on a bond between two like atoms of a non-metal or metalloid to those atoms.", "Electrons between the atoms, as in an electride, count as an atom's unless the density has a maximum there.", "The values leave out spin–orbit coupling."], "values": {"mean_charges_e": {"La": 1.38, "Sc": 1.64, "Pt": -2.28, "O": -1.48}, "mean_basin_volumes_Å3": {"La": 23.2, "Sc": 10.5, "Pt": 33.0, "O": 12.3}}, "structure": {"cell": {"a": 4.425, "c": 14.878}, "sites": [["La", "4e", 0, 0, 0.1798], ["Sc", "4c", 0, 0.5, 0], ["Pt", "4e", 0, 0, 0.3791], ["O", "2a", 0, 0, 0]], "relaxed_in": "r²SCAN", "starting_structure": "a guess, made by putting other elements into another crystal's structure, and relaxing or resizing it with learned potentials"}, "ground_state": {"method": "r²SCAN", "program": "our DFT code", "energy_above_hull_meV_per_atom": 0, "magnetic_order": "none"}, "run_times": {"this_property": ["Our DFT code, r²SCAN single point with Bader charges (7 atoms, 800 k-points): 21 s on 4 vCPUs (AMD EPYC)."]}}